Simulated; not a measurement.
{"series": "Light impurities in CsCl-type RuSi, at Ru vacancies", "what_changes": "the guest", "about": "These values are gathered from the members' own records, and the series may have further members that aren't given here. A pair of members is compared in the methods that have both. The methods disagree on it if two put it in opposite orders, each by more than any stated margin, and it's otherwise too close to tell if one is within that margin. Signs are counted likewise. A percentage is null where the mean size is within the margin. Agreement between methods doesn't show that they're right.", "quantities": [{"quantity": "the static solution energy from the guest's element, with the removed atom going to its own pure element, in eV", "methods_and_checks": ["Calculated in VASP, in an ideal crystal, at r²SCAN's structures, which began from learned potentials' searches. The other methods are single points. We found no sound measurement for this sort of guest and host, so these values are unchecked."], "members": [{"member": "H", "note": "The guest's element is taken as H₂ gas.", "r²SCAN": 2.89, "r²SCAN+rVV10": 2.93, "PBEsol": 2.69, "RPBE": 2.83}, {"member": "He", "note": "The guest's element is taken as He gas.", "r²SCAN": 3.76, "r²SCAN+rVV10": 3.8, "PBEsol": 3.6, "RPBE": 3.71}, {"member": "B", "note": "The guest's element is taken as α-rhombohedral B. That vacancy isn't a plain one: with the guest a host atom leaves its site.", "r²SCAN": 4.07, "r²SCAN+rVV10": 4.17, "PBEsol": 4.01, "RPBE": 3.73}, {"member": "C", "note": "The guest's element is taken as diamond, which is not its standard state.", "r²SCAN": 4.49, "r²SCAN+rVV10": 4.62, "PBEsol": 4.59, "RPBE": 4.24}, {"member": "O", "note": "The guest's element is taken as O₂ gas.", "r²SCAN": 1.18, "r²SCAN+rVV10": 1.15, "PBEsol": 1.1, "RPBE": 1.46}, {"member": "F", "note": "The guest's element is taken as F₂ gas.", "r²SCAN": 1.6, "r²SCAN+rVV10": 1.59, "PBEsol": 1.59, "RPBE": 1.81}, {"member": "S", "note": "The guest's element is taken as S₂ gas, which is not its standard state. Its own record lists a doubt.", "r²SCAN": 4.56, "r²SCAN+rVV10": 4.41, "PBEsol": 3.72, "RPBE": 4.22}, {"member": "Cl", "note": "The guest's element is taken as Cl₂ gas. Its own record lists a doubt.", "r²SCAN": 6.37, "r²SCAN+rVV10": 6.24, "PBEsol": 5.67, "RPBE": 6.1}, {"member": "Ar", "note": "The guest's element is taken as Ar gas. Its own record lists a doubt.", "r²SCAN": 10.84, "r²SCAN+rVV10": 10.75, "PBEsol": 9.85, "RPBE": 10.16}, {"member": "Br", "note": "The guest's element is taken as Br₂ gas, which is not its standard state. Its own record lists a doubt.", "r²SCAN": 7.93, "r²SCAN+rVV10": 7.78, "PBEsol": 6.92, "RPBE": 7.37}, {"member": "I", "note": "The guest's element is taken as I₂ gas, which is not its standard state. Its own record lists a doubt.", "r²SCAN": 9.61, "r²SCAN+rVV10": 9.4, "PBEsol": 8.22, "RPBE": 8.66}], "agreement": {"margin": 0.03, "all methods": {"on_each_member's_sign": {"agree": 11, "disagree": 0}, "on_each_pair's_order": {"agree": 52, "disagree": 2, "too_close_to_tell": 1}}, "r²SCAN+rVV10 against r²SCAN": {"on_each_member's_sign": {"agree": 11, "disagree": 0}, "on_each_pair's_order": {"agree": 54, "disagree": 1}, "mean_difference": -0.0418, "mean_absolute_difference_as_percent_of_the_mean_size": 1.9, "mean_absolute_difference_in_changes_between_members_as_percent_of_their_mean_size": 3.6}, "PBEsol against r²SCAN": {"on_each_member's_sign": {"agree": 11, "disagree": 0}, "on_each_pair's_order": {"agree": 53, "disagree": 2}, "mean_difference": -0.485, "mean_absolute_difference_as_percent_of_the_mean_size": 9.7, "mean_absolute_difference_in_changes_between_members_as_percent_of_their_mean_size": 16.1}, "RPBE against r²SCAN": {"on_each_member's_sign": {"agree": 11, "disagree": 0}, "on_each_pair's_order": {"agree": 53, "disagree": 0, "too_close_to_tell": 2}, "mean_difference": -0.274, "mean_absolute_difference_as_percent_of_the_mean_size": 7.0, "mean_absolute_difference_in_changes_between_members_as_percent_of_their_mean_size": 11.8}}}, {"quantity": "the static binding energy of an interstitial guest to the vacancy, positive where they attract, in eV", "methods_and_checks": ["Calculated in VASP, in an ideal crystal, at r²SCAN's structures, which began from learned potentials' searches. The other methods are single points. We found no sound measurement for this sort of guest and host, so these values are unchecked."], "members": [{"member": "H", "r²SCAN": 1.0, "r²SCAN+rVV10": 1.03, "PBEsol": 0.97, "RPBE": 0.9}, {"member": "He", "r²SCAN": 4.33, "r²SCAN+rVV10": 4.4, "PBEsol": 4.35, "RPBE": 4.24}, {"member": "B", "note": "That vacancy isn't a plain one: with the guest a host atom leaves its site.", "r²SCAN": 0.69, "r²SCAN+rVV10": 0.72, "PBEsol": 0.72, "RPBE": 0.64}, {"member": "C", "r²SCAN": 1.02, "r²SCAN+rVV10": 1.02, "PBEsol": 0.9, "RPBE": 0.91}, {"member": "O", "r²SCAN": 2.47, "r²SCAN+rVV10": 2.56, "PBEsol": 2.55, "RPBE": 2.42}, {"member": "F", "r²SCAN": 2.7, "r²SCAN+rVV10": 2.81, "PBEsol": 3.09, "RPBE": 2.74}, {"member": "S", "note": "Its own record lists a doubt.", "r²SCAN": 3.53, "r²SCAN+rVV10": 3.67, "PBEsol": 3.84, "RPBE": 3.46}, {"member": "Cl", "note": "Its own record lists a doubt.", "r²SCAN": 4.47, "PBEsol": 4.83, "RPBE": 4.37}, {"member": "Ar", "note": "Its own record lists a doubt.", "r²SCAN+rVV10": 4.82, "PBEsol": 5.37, "RPBE": 4.76}, {"member": "Br", "note": "Its own record lists a doubt.", "r²SCAN+rVV10": 5.12, "PBEsol": 5.4, "RPBE": 4.84}, {"member": "I", "note": "Its own record lists a doubt.", "r²SCAN+rVV10": 5.04, "PBEsol": 5.32, "RPBE": 4.79}]}]}